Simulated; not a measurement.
{"property": "nucleation of a metal on a surface: a small cluster, flat against heaped", "metal": "Cu", "atoms": 4, "substrate": "monolayer WSe₂", "series": ["Cu clusters on monolayer WSe₂, by the number of atoms", "Clusters of 4 atoms on monolayer WSe₂, by the metal", "Clusters of 4 Cu atoms, by the substrate"], "slab": "It's one free-standing layer. Its cell has 48 atoms.", "method": "Plane-wave PAW DFT, with a dipole correction, a 2×2 k-mesh and 0.03 eV of Gaussian smearing, from which the energies are extrapolated to none. r²SCAN+rVV10 (cutoff 450 eV) chose the structures. PBEsol (420 eV) and rev-vdW-DF2 (420 eV) relaxed those again wherever they give a value, with no wider search. Each of these has its own lattice constant. HSE06+D3(BJ) (420 eV) gives single points on r²SCAN+rVV10's structures. In the DFT code each final energy had a search for lower electronic states with collinear spins, which doesn't try every magnetic order. There is no spin–orbit, zero-point or thermal term, and no vibrations were calculated. The free atom is in each method's lowest state, which needn't be the real atom's.", "search": "The learned potentials PET-MAD-S v1.6.0 and PET-OMat-S v1.0.0 (with D3) and a third one relaxed 450 random, grown and altered starts, and any that split or came within 4.3 Å of its periodic image was dropped. r²SCAN+rVV10 at 450 eV on a 1×1 k-mesh shifted off Γ began to relax 13 of their low structures, and went on with 7, of which 3 had the full settings. A potential also chose some of the relaxations' steps, but every structure here ends on DFT's own forces (at most 0.06 eV/Å, or 0.08 in the other relaxed methods).", "definitions": "A cluster is heaped if an atom sits on top of others, or stands over 1.2 Å above one and clearly further from the slab, so an upright one counts. Any other is called flat, and can be tilted, puckered or even three-dimensional. Either may be a saddle. One under which a bond of the slab has parted counts apart, as reacted. Reactions, alloying and defects weren't searched for. But for their difference, the energies are of the lower of flat and heaped, and a positive binding is a gain.", "known_errors": "This method missed our own marks against measurements. In r²SCAN+rVV10, dimers' binding on metals had a median error of 47% (0.09 eV; always guessing the measured median gives 34%), too strong in 6 of 14, with the right sign in 10 of 11 changes over 0.1 eV. Lone atoms' binding, nearly all on metals, had a median error of 26% (0.53 eV; always guessing the measured median gives 15%), too strong in 21 of 26, with the right sign in 48 of 62 changes over 0.1 eV. Whether the flat cluster of six is the lower gave the observed wetting in 50 of 59 pairs, and wrongly said 'wets' in 9 and 'does not wet' in 0, while guessing that metals alone are wetted gets 50. No nitride, silica or passivated face was among these. A search of twice the effort from another seed, on 25 random pairs of this sort, ended over 0.1 eV lower for 8 of 129 structures and as much higher for 1 (by at most 1.2 eV, or 11% of that one's binding against free atoms). It found 6 forms that the first hadn't, and missed 3. With a denser mesh (and a metal one layer thicker) or a wider sheet, the binding per atom of 12 clusters of four against free atoms moved by at most 0.09 eV (2%). Heaped less flat moved by at most 0.11 eV (10% of its mean size), but for one case whose new search missed the lowest heap, by 2.0 eV.", "doubts": ["Some of these results are doubtful; see the notes after them."], "energies_eV": {"heaped less flat, for the whole cluster (positive if flat is lower)": {"r²SCAN+rVV10": 0.02, "PBEsol": 0.0, "rev-vdW-DF2": -0.04, "HSE06+D3(BJ)": 0.02}, "binding per atom, against lone adatoms": {"r²SCAN+rVV10": 0.92, "PBEsol": 0.87, "rev-vdW-DF2": 0.95, "HSE06+D3(BJ)": 0.9}, "binding of the last atom, against a lone adatom": {"r²SCAN+rVV10": 1.5, "PBEsol": 1.36, "rev-vdW-DF2": 1.53}, "energy per atom over the bulk metal": {"r²SCAN+rVV10": 1.9, "PBEsol": 1.83, "rev-vdW-DF2": 1.63}, "binding per atom, against free atoms": {"r²SCAN+rVV10": 2.24, "PBEsol": 2.25, "rev-vdW-DF2": 1.96, "HSE06+D3(BJ)": 1.95}, "binding against two clusters, of 2 and 2 atoms": {"r²SCAN+rVV10": 1.55, "PBEsol": 1.35, "rev-vdW-DF2": 1.28, "HSE06+D3(BJ)": 1.45}}, "agreement_on_the_sign": {"heaped less flat, for the whole cluster (positive if flat is lower)": "too close to tell, as a value is within 0.05 eV of zero", "binding per atom, against lone adatoms": "all 4 methods agree"}, "structures_in_r²SCAN+rVV10": {"surface_cell_ang": [[13.2, 0.0], [6.6, 11.43]], "flat": {"shape": "planar", "raised_atoms": 0, "distances_between_neighbours_ang": [2.26, 2.36, 2.36, 2.36, 2.36], "each_atom's_nearest_in_the_slab_ang": ["Se 2.42", "Se 2.36", "Se 2.36", "Se 2.41"], "heights_over_the_clean_slab's_highest_atom_but_H_ang": [2.3, 2.32, 2.31, 2.27], "largest_move_of_a_slab_atom_but_H_ang": 0.05, "bader_charge_e": 0.31, "atoms'_Hirshfeld_moments_muB": [0.0, 0.0, 0.0, 0.0], "moment_of_the_cell_muB": 0.0, "highest_filled_and_lowest_empty_level_on_the_mesh_from_the_vacuum_eV": [-4.47, -3.74], "binding_within_the_cluster_lifted_off_and_frozen_eV": 6.77, "binding_of_that_frozen_cluster_to_the_slab_eV": 2.17, "distance_to_its_periodic_image_ang": 9.8, "atoms_from_its_middle_ang": ["Cu -0.01 2.07 0.00", "Cu 1.13 0.00 0.02", "Cu -1.13 0.00 0.01", "Cu 0.01 -2.07 -0.03"], "nearest_slab_atoms_ang": ["Se -1.69 -0.02 -2.28", "Se 1.69 -0.02 -2.28", "Se 0.00 -2.91 -2.29", "Se 0.00 2.86 -2.29"]}, "heaped": {"shape": "planar", "raised_atoms": 1, "distances_between_neighbours_ang": [2.24, 2.35, 2.36, 2.37, 2.38], "each_atom's_nearest_in_the_slab_ang": ["Se 2.27", "Se 3.39", "Se 2.43", "Se 2.43"], "heights_over_the_clean_slab's_highest_atom_but_H_ang": [2.1, 3.34, 2.25, 2.23], "largest_move_of_a_slab_atom_but_H_ang": 0.04, "bader_charge_e": 0.26, "atoms'_Hirshfeld_moments_muB": [0.0, 0.0, 0.0, 0.0], "moment_of_the_cell_muB": 0.0, "highest_filled_and_lowest_empty_level_on_the_mesh_from_the_vacuum_eV": [-4.42, -3.63], "binding_within_the_cluster_lifted_off_and_frozen_eV": 6.63, "binding_of_that_frozen_cluster_to_the_slab_eV": 2.29, "distance_to_its_periodic_image_ang": 9.9, "atoms_from_its_middle_ang": ["Cu 1.10 -0.01 -0.38", "Cu -0.76 0.00 0.86", "Cu -0.16 2.00 -0.23", "Cu -0.18 -2.00 -0.25"], "nearest_slab_atoms_ang": ["Se 1.93 -0.02 -2.50", "Se 0.25 2.84 -2.47", "Se 0.24 -2.89 -2.47", "Se -1.40 -0.03 -2.47"]}}, "states_in_HSE06+D3(BJ)": {"flat": {"moment_of_the_cell_muB": 0.0, "highest_filled_and_lowest_empty_level_on_the_mesh_from_the_vacuum_eV": [-4.4, -3.42]}, "heaped": {"moment_of_the_cell_muB": 0.0, "highest_filled_and_lowest_empty_level_on_the_mesh_from_the_vacuum_eV": [-4.32, -3.32]}, "clean slab": {"band_edges_from_the_vacuum_on_a_3x3_mesh_through_Gamma_eV": [-5.48, -3.44]}, "D3's_part_of_heaped_less_flat_which_can_jump_with_coordination_eV": 0.1}, "lone_adatom": {"binding_against_the_free_atom_eV": {"r²SCAN+rVV10": 1.32, "PBEsol": 1.38, "rev-vdW-DF2": 1.01, "HSE06+D3(BJ)": 1.05}, "in_r²SCAN+rVV10": {"each_atom's_nearest_in_the_slab_ang": ["Se 2.36, Se 2.36, Se 2.36"], "heights_over_the_clean_slab's_highest_atom_but_H_ang": [1.33], "largest_move_of_a_slab_atom_but_H_ang": 0.09, "bader_charge_e": 0.23, "atoms'_Hirshfeld_moments_muB": [0.4], "moment_of_the_cell_muB": 1.0, "highest_filled_and_lowest_empty_level_on_the_mesh_from_the_vacuum_eV": [-4.15, -3.65]}}, "free_atom's_unpaired_electrons": {"r²SCAN+rVV10": 1.0, "PBEsol": 1.0, "rev-vdW-DF2": 1.0, "HSE06+D3(BJ)": 1.0}, "bulk_metal_cohesive_energy_eV": {"r²SCAN+rVV10": 4.14, "PBEsol": 4.08, "rev-vdW-DF2": 3.6}, "clean_slab_in_r²SCAN+rVV10": {"band_edges_from_the_vacuum_on_a_3x3_mesh_through_Gamma_eV": [-5.35, -3.64]}, "other_runs": "Those of the lone adatom, the clean slab and the other references are in this pair's record of two atoms, and each smaller cluster's in its own.", "notes_on_the_results": {"doubts": ["The program questioned the state or energy of the heaped cluster of 3 in r²SCAN+rVV10 (unconfirmed_state)."]}, "run_times": ["relaxations with a learned potential, and not DFT, 5 runs (52 atoms): 1 to 9 s each on one shared H100.", "search for a cluster's structures on the learned potential PET-MAD-S v1.6.0 (52 atoms): 204 s on 8 vCPUs (AMD EPYC).", "search for a cluster's structures on the learned potential PET-OMat-S v1.0.0 (52 atoms): 159 s on 8 vCPUs (AMD EPYC).", "r²SCAN+rVV10 points of a first look at a cluster, in the DFT code, 6 runs (52 atoms): 92 to 195 s each on 8 vCPUs (AMD EPYC, Intel Xeon).", "r²SCAN+rVV10 points of a first look at a cluster (first steps chosen on PET-OMat-S v1.0.0, corrected to them), in the DFT code, 3 runs (52 atoms): 87 to 143 s each on 8 vCPUs (AMD EPYC).", "r²SCAN+rVV10 points of a first look at a cluster (first steps chosen on PET-MAD-S v1.6.0, corrected to them), in the DFT code, 4 runs (52 atoms): 93 to 238 s each on 8 vCPUs (AMD EPYC).", "r²SCAN+rVV10 points that relax a cluster, in the DFT code, 5 runs (52 atoms): 25 to 185 s each on 8 vCPUs (AMD EPYC).", "r²SCAN+rVV10 points that relax a cluster (first steps chosen on PET-MAD-S v1.6.0, corrected to them), in the DFT code (52 atoms): 96 s on 8 vCPUs (AMD EPYC).", "r²SCAN+rVV10 points that relax a cluster (first steps chosen on PET-OMat-S v1.0.0, corrected to them), in the DFT code (52 atoms): 34 s on 8 vCPUs (AMD EPYC).", "r²SCAN+rVV10 points that relax a cluster, with the search for lower states, in the DFT code, 3 runs (52 atoms): 270 to 300 s each on 16 vCPUs (AMD EPYC).", "PBEsol points that relax a cluster, with the search for lower states, in the DFT code, 2 runs (52 atoms): 113 to 133 s each on 16 vCPUs (AMD EPYC).", "rev-vdW-DF2 points that relax a cluster, with the search for lower states, in the DFT code, 2 runs (52 atoms): 144 to 150 s each on 16 vCPUs (AMD EPYC).", "HSE06+D3(BJ) single point of a cluster on its slab, with the search for lower states, in the DFT code, 2 runs (52 atoms): 46 to 51 s each on one H100.", "r²SCAN+rVV10 single points of a cluster lifted off its slab, with the search for lower states, in the DFT code, 2 runs (4 atoms): 41 to 51 s each on 8 vCPUs (AMD EPYC)."]}